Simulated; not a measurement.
{"formula": "CmHO", "space_group": "F-43m", "property": "magnetic ground state among collinear orders", "method": {"name": "r²SCAN", "program": "dft", "known_error": "On compounds of Ce, Yb and the actinides in our tests, it told rightly whether a magnet has a net moment or is an antiferromagnet in 29 of 41, and gave moments to 30 of 43 that have no magnetic order."}, "notes": ["The moments are spins alone, and a site's is that within a sphere whose radius is about 0.4 of its atom's shortest bond.", "The values with spin–orbit coupling rest on a further run, with no atom moved and the spins started along c. All the others leave it out.", "Nearly all the compounds of Cm from which the hull is built are copies of like elements' compounds, so a missing competing phase is likelier than usual.", "The fillings of the 5f orbitals in these states weren't compared, so some of the difference between them may not be a coupling of the spins.", "The gap in r²SCAN is typically 20 to 30% too narrow, by our tests.", "With spin–orbit coupling a gap in r²SCAN is usually too narrow, so it needn't be nearer the real one than the gap without."], "caution": "Some of these results are doubtful; see the notes after them.", "values": {"magnetic_order": "antiferromagnetic", "kind_of_order_is_decided_in_this_method": true, "net_moment_μB_per_formula_unit": 0.0, "site_moments_μB": {"Cm": [6.38, -6.38]}, "with_spin_orbit": {"sizes_of_spin_moments_μB": {"Cm": 6.2}}, "without_it_on_the_same_k_points": {"sizes_of_spin_moments_μB": {"Cm": 6.38}}, "list_of_orders": [{"order": "the ground state's order (spins opposed in 2/3 of the Cm–Cm pairs at 3.87 Å and 1/3 at 5.47 Å)", "energy_meV_per_magnetic_atom": -32}, {"order": "spins opposed in 2/3 of the Cm–Cm pairs at 3.87 Å and none at 5.47 Å", "energy_meV_per_magnetic_atom": -32}, {"order": "spins opposed in half of the Cm–Cm pairs at 3.87 Å and all at 5.47 Å", "energy_meV_per_magnetic_atom": -26}, {"order": "spins opposed in 1/3 of the Cm–Cm pairs at 3.87 Å and 1/3 at 5.47 Å", "energy_meV_per_magnetic_atom": -17.1}, {"order": "parallel spins", "energy_meV_per_magnetic_atom": 0}]}, "structure": {"cell": {"a": 5.468}, "sites": [["Cm", "4a", 0, 0, 0], ["O", "4c", 0.25, 0.25, 0.25], ["H", "4d", 0.75, 0.75, 0.75]], "relaxed_in": "r²SCAN", "starting_structure": "a guess, made by putting other elements into another crystal's structure, with its cell estimated from like compounds, by learned potentials and a fit to DFT's volumes"}, "ground_state": {"method": "r²SCAN", "program": "dft", "energy_above_hull_meV_per_atom": 0}, "notes_on_the_results": {"notes": ["By their coarse meshes of k-points, the list's energies can be several meV off.", "Spins are opposed in 2/3 of the Cm–Cm pairs at 3.87 Å and in 1/3 at 5.47 Å.", "This is the lowest state found from five collinear starts. The list's distances and energies, per Cm, are from rougher runs with fewer k-points, on the structure relaxed from parallel spins. With the full k-points, and relaxed only where that promised a gain, this state lies 32 meV per Cm below parallel spins. Relaxing this order promised next to no gain, so its structure is the one to which the parallel start relaxed."]}}